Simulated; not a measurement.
{"formula": "Fr3CuF6", "space_group": "P-1", "property": "band gap", "method": {"name": "HSE06, without phonons or spin–orbit coupling, but for the values that name the coupling", "program": "dft", "known_error": "In our tests on 44 magnetic insulators of 3d metals, HSE06 missed the measured gap, mostly an edge of absorption, by 0.7 eV on average, and was usually too wide."}, "notes": ["Whether the gap is direct is judged in the zone of the magnetic cell, which is twice as large as the crystal's primitive cell and folds its bands.", "Excitations within a partly filled d shell can absorb light far below this gap.", "That is with the moments along c, and is only an estimate, since a magnet's band edges may be other states in the two methods.", "The remaining notes are on the crystal's structure and ground state.", "Nearly all the compounds of Fr from which the hull is built are copies of like elements' compounds, so a missing competing phase is likelier than usual.", "r²SCAN can choose the wrong magnetic order, or give one to a crystal that really has none."], "values": {"band_gap_eV": 4.13, "gap_type": "direct", "least_direct_gap_eV": 4.13, "band_gap_with_spin_orbit_eV": 4.0}, "structure": {"cell": {"a": 6.684, "b": 6.698, "c": 6.721, "alpha": 60.65, "beta": 60.5, "gamma": 60.4}, "sites": [["Fr", "1a", 0, 0, 0], ["Fr", "2i", 0.2493, 0.2514, 0.2527], ["Cu", "1h", 0.5, 0.5, 0.5], ["F", "2i", 0.2795, 0.7058, 0.322], ["F", "2i", 0.3021, 0.6707, 0.7271], ["F", "2i", 0.3201, 0.2814, 0.6871]], "relaxed_in": "r²SCAN", "starting_structure": "a guess, made by putting other elements into another crystal's structure, with its cell estimated from like compounds, by learned potentials and a fit to DFT's volumes"}, "ground_state": {"method": "r²SCAN", "program": "dft", "energy_above_hull_meV_per_atom": 0, "band_gap_eV": 2.26, "band_gap_with_spin_orbit_eV": 2.14, "magnetic_order": "antiferromagnetic"}, "notes_on_the_results": {"notes": ["The gap with spin–orbit coupling is HSE06's, less the 0.13 eV that the coupling takes from the gap in r²SCAN on this structure."]}, "run_times": {"this_property": ["HSE06 single point with band energies (20 atoms, 12 k-points, bands at 4 k-points, spin-polarised): 47 s on 32 vCPUs (Intel Xeon)."]}}